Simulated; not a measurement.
{"formula": "La4Pd2Cu5", "space_group": "P2/m", "property": "Bader charges", "method": {"name": "r²SCAN, with Bader's analysis of the density", "program": "our DFT code", "known_error": "In our tests on over 100 crystals, our DFT code's and VASP's mean charges of an element differed by 0.01 e in the median, and by about 0.3 e at most, in perchlorates, where our DFT code's match a calculation with all the electrons."}, "notes": ["Sites are numbered by element in the order of the structure's list, and are given only where an element's atoms differ by 0.05 e or more.", "A Bader charge is not an oxidation state: in a salt it's usually smaller, and in an alloy it also counts how the atoms share the space.", "Our own script averages the atoms' charges, and gives any maximum of the density on a bond between two like atoms of a non-metal or metalloid to those atoms.", "Electrons between the atoms, as in an electride, count as an atom's unless the density has a maximum there."], "structure": {"cell": {"a": 7.197, "b": 4.002, "c": 8.518, "beta": 86.95}, "sites": [["La", "2m", 0.2424, 0, 0.636], ["La", "2m", 0.2623, 0, 0.1459], ["Pd", "2n", 0.4373, 0.5, 0.355], ["Cu", "1b", 0, 0.5, 0], ["Cu", "2n", 0.0834, 0.5, 0.3761], ["Cu", "2n", 0.3649, 0.5, 0.9026]], "relaxed_in": "r²SCAN", "starting_structure": "a guess, made by putting other elements into a known structure and scaling its cell"}, "values": {"mean_charges_e": {"La": 1.41, "Pd": -1.05, "Cu": -0.71}, "charges_of_unlike_sites_e": {"La1": 1.47, "La2": 1.36, "Cu1": -0.76, "Cu2": -0.75, "Cu3": -0.65}, "mean_basin_volumes_Å3": {"La": 23.1, "Pd": 23.2, "Cu": 21.2}}, "ground_state": {"method": "r²SCAN", "program": "our DFT code", "energy_above_hull_meV_per_atom": 111, "magnetic_order": "none"}, "run_times": {"this_property": ["Our DFT code, r²SCAN single point with Bader charges (11 atoms, 360 k-points): 27 s on 16 vCPUs (Intel Xeon)."]}}